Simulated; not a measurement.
{"formula": "K3Tl3PtO8", "space_group": "R-3m", "property": "effective masses", "method": {"name": "r²SCAN without spin–orbit coupling or phonons, as the bare bands' conductivity masses, averaged over each edge's carriers at 300 K", "program": "The DFT code and BoltzTraP2 26.3.1", "known_error": "In our tests against HSE06 with spin–orbit coupling, r²SCAN's mean masses were 8% off for the electrons of 12 semiconductors and 13% off for the holes of nine, which were mostly too light."}, "notes": ["A carrier's mass is the harmonic mean over directions.", "The distance to the next band is the least at one k-point, among the states within 0.1 eV of the edge.", "Spin–orbit coupling on its heavy atoms can change the masses markedly.", "Coordinates of k are in the reciprocal axes of the conventional cell.", "The remaining notes are on the crystal's structure and ground state.", "In our tests on compounds of Rh, Ir, Pd, Pt or Au with oxygen or a halogen, the gap in r²SCAN was typically 30 to 50% narrower than HSE06's, which may itself be too wide.", "With spin–orbit coupling a gap in r²SCAN is usually too narrow, so it needn't be nearer the real one than the gap without."], "structure": {"cell": {"a": 6.751, "c": 18.43}, "sites": [["K", "9d", 0.5, 0, 0.5], ["Tl", "9e", 0.5, 0, 0], ["Pt", "3a", 0, 0, 0], ["O", "6c", 0, 0, 0.2681], ["O", "18h", 0.1473, 0.8527, 0.0582]], "relaxed_in": "r²SCAN", "starting_structure": "a guess, made by putting other elements into another crystal's structure, and relaxing or resizing it with learned potentials"}, "values": {"electron_mass_mₑ": 0.58, "electron_masses_by_direction_mₑ": {"in the ab plane": 0.57, "along c": 0.59}, "electron_density_of_states_mass_mₑ": 0.56, "effective_density_of_conduction_states_at_300_K_per_cm3": 1.1e+19, "conduction_bottom_at": "Γ", "distance_to_the_next_conduction_band_eV": 1.67, "hole_mass_mₑ": 2.1, "hole_masses_by_direction_mₑ": {"in the ab plane": 1.5, "along c": 7.6}, "hole_density_of_states_mass_mₑ": 3.6, "effective_density_of_valence_states_at_300_K_per_cm3": 1.7e+20, "valence_top_at": "zone-boundary point k = (0, 0, 1.5)", "distance_to_the_next_valence_band_eV": 0.0}, "ground_state": {"method": "r²SCAN", "program": "dft", "energy_above_hull_meV_per_atom": 0, "magnetic_order": "none"}, "notes_on_the_results": {"notes": ["Two bands meet at the valence top, to within 5 meV."]}, "run_times": {"this_property": ["r²SCAN single point with band energies (15 atoms, 50 k-points, bands at 32 k-points): 15 s on 4 vCPUs (AMD EPYC).", "r²SCAN single point with band energies, 4 runs (15 atoms, 50 k-points): from 9 s (bands at 132 k-points) to 13 s (bands at 320 k-points) on 16 vCPUs, summing to 43 s.", "BoltzTraP2, band interpolation and Boltzmann transport (15 atoms, 4 bands, 261 irreducible k-points): 3 s on 4 vCPUs (Intel Xeon).", "Together these used 13 vCPU-minutes."]}}